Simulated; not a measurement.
{"property": "wetting of a surface by a metal: the energies of its first pseudomorphic layers", "metal": "Nb", "substrate": "Rh(111)", "series": ["Whole layers on Rh(111), by the metal", "Whole layers of Nb, by the substrate"], "slab": "The slab was cut from the bulk crystal, and its lowest 2 atoms are held. Its cell has 8 atoms.", "method": "Plane-wave PAW DFT, with a dipole correction, a 18×18 k-mesh and 0.15 eV of Gaussian smearing, from which the energies are extrapolated to none. r²SCAN+rVV10 (cutoff 450 eV) chose the structures. PBEsol (420 eV), rev-vdW-DF2 (420 eV) and RPBE (420 eV) relaxed those again wherever they give a value, with no wider search. Each of these has its own lattice constant. In the DFT code each final energy had a search for lower electronic states with collinear spins, which doesn't try every magnetic order. There is no spin–orbit, zero-point or thermal term, and no vibrations were calculated. The free atom is in each method's lowest state, which needn't be the real atom's.", "search": "Each layer has one atom in the face's smallest cell. It was relaxed from each deep hollow of the best stack so far. Each method then relaxed the best again from a shifted start with no symmetry, while the other places may be saddles. The buried layer began as the first, with its atom and the substrate's top one swapped. The face's smallest cell allows nothing with a longer period, such as a slightly denser or looser layer, a dislocation, a ripple, or an alloy or antiferromagnetic order within a layer, any of which could lie lower. The clean face is unreconstructed too, which favours wetting where the real one reconstructs.", "definitions": "A layer's energy is the best stack's with it less the best without it, for each atom, over the unstrained bulk metal. If the first is negative, a whole layer is lower than large islands on this bare surface, so the metal wets it in equilibrium. If it's positive, this pseudomorphic layer alone doesn't wet.", "known_errors": "This method missed our own mark against measurements. In r²SCAN+rVV10 the first layer's sign gave the observed growth in 29 of 35 pairs, and wrongly said 'wets' in 1 and 'does not wet' in 5, while guessing that metals alone are wetted gets 29. Most of the latter misses are cobalt's. Real growth needn't be in equilibrium, and no nitride or carbide was among those pairs. On twelve of their own faces, metals' layers, which should be zero, were within 0.04 eV of it (about 1% of their cohesive energies). The smallest cell can hold a layer that isn't stable. Growing a stack layer by layer can miss a lower one. ", "doubts": ["Some of these results are doubtful; see the notes after them."], "layers'_energies_over_the_bulk_metal_eV": {"layer 1": {"r²SCAN+rVV10": 0.08, "PBEsol": 0.07, "rev-vdW-DF2": 0.07, "RPBE": 0.13}, "layer 2": {"r²SCAN+rVV10": 0.27, "PBEsol": 0.25, "rev-vdW-DF2": 0.23, "RPBE": 0.22}, "layer 3": {"r²SCAN+rVV10": 0.49, "PBEsol": 0.46, "rev-vdW-DF2": 0.44, "RPBE": 0.42}}, "agreement_on_the_sign": {"layer 1": "all 4 methods agree", "layer 2": "all 4 methods agree", "layer 3": "all 4 methods agree"}, "first_layer's_change_of_the_surface_energy_J_per_m2": {"r²SCAN+rVV10": 0.2, "PBEsol": 0.19, "rev-vdW-DF2": 0.18, "RPBE": 0.34}, "first_layer's_binding_against_free_atoms_eV": {"r²SCAN+rVV10": 6.68, "PBEsol": 7.63, "rev-vdW-DF2": 7.27, "RPBE": 6.25}, "first_layer_buried_under_the_substrate's_top_layer_over_lying_on_it_eV": {"r²SCAN+rVV10": -0.84, "PBEsol": -0.8, "rev-vdW-DF2": -0.83, "RPBE": -0.9}, "free_atom's_unpaired_electrons": {"r²SCAN+rVV10": 5.0, "PBEsol": 5.0, "rev-vdW-DF2": 5.0, "RPBE": 5.0}, "bulk_metal_cohesive_energy_eV": {"r²SCAN+rVV10": 6.76, "PBEsol": 7.7, "rev-vdW-DF2": 7.34, "RPBE": 6.39}, "in_r²SCAN+rVV10": {"surface_cell_ang": [[2.679, 0.0], [1.339, 2.32]], "bulk_metal": "bcc, with a = 3.294 Å", "principal_strains_of_the_layers_percent": {"against its own bcc (110)": [-0.4, -18.7], "against fcc (111) at the same volume per atom": [-8.7, -8.7]}, "clean_slab": {"work_function_eV": 5.24}, "with 1 layer": {"neighbours_beneath_from_the_first_layer_up": ["3 Rh at 2.73 Å, and straight above Rh at a depth of 4.49 Å"], "top_layer's_other_places_over_this_one_eV": {"3 Rh at 2.74 Å, and straight above Rh at a depth of 6.69 Å": 0.04}, "bader_charges_from_the_first_layer_up_e": [0.35], "Hirshfeld_moments_from_the_first_layer_up_muB": [0.25], "top_layer's_d_band_centre_within_-10_to_8_eV_of_the_Fermi_level_eV": 0.79, "work_function_eV": 5.15, "atoms_ang": ["Rh 1.339 0.773 2.000", "Rh 2.679 1.547 4.187", "Rh 0.000 0.000 6.352", "Rh 1.338 0.774 8.553", "Rh 2.677 1.547 10.741", "Rh -0.001 0.001 12.926", "Rh 1.338 0.774 15.101", "Rh 2.677 1.548 17.344", "Nb 5.356 3.094 19.592"]}, "with 2 layers": {"neighbours_beneath_from_the_first_layer_up": ["3 Rh at 2.74 Å, and straight above Rh at a depth of 4.51 Å", "2 Nb at 3.07 Å and 1 Nb at 3.08 Å, and straight above Rh at a depth of 4.92 Å"], "top_layer's_other_places_over_this_one_eV": {"3 Nb at 3.08 Å, and straight above Rh at a depth of 9.36 Å": 0.04}, "bader_charges_from_the_first_layer_up_e": [0.41, -0.03], "Hirshfeld_moments_from_the_first_layer_up_muB": [0.0, 0.0], "top_layer's_d_band_centre_within_-10_to_8_eV_of_the_Fermi_level_eV": 0.93, "work_function_eV": 5.32, "atoms_ang": ["Rh 1.339 0.773 2.000", "Rh 2.679 1.547 4.187", "Rh 0.001 0.001 6.354", "Rh 1.342 0.775 8.553", "Rh 2.682 1.549 10.741", "Rh 0.003 0.004 12.922", "Rh 1.343 0.778 15.102", "Rh 2.682 1.554 17.344", "Nb 5.360 3.102 19.609", "Nb 6.698 3.876 22.266"]}, "with 3 layers": {"neighbours_beneath_from_the_first_layer_up": ["3 Rh at 2.74 Å, and straight above Rh at a depth of 4.50 Å", "3 Nb at 3.12 Å, and straight above Rh at a depth of 4.98 Å", "3 Nb at 3.09 Å, and straight above Nb at a depth of 5.38 Å"], "top_layer's_other_places_over_this_one_eV": {"3 Nb at 3.09 Å, and straight above Rh at a depth of 12.08 Å": 0.03}, "bader_charges_from_the_first_layer_up_e": [0.37, 0.03, -0.02], "Hirshfeld_moments_from_the_first_layer_up_muB": [0.0, 0.0, 0.0], "top_layer's_d_band_centre_within_-10_to_8_eV_of_the_Fermi_level_eV": 0.87, "work_function_eV": 5.37, "atoms_ang": ["Rh 1.339 0.773 2.000", "Rh 2.679 1.547 4.187", "Rh -0.001 0.001 6.353", "Rh 1.338 0.774 8.552", "Rh 2.677 1.547 10.740", "Rh -0.001 0.001 12.920", "Rh 1.338 0.774 15.102", "Rh 2.678 1.547 17.340", "Nb 5.356 3.094 19.606", "Nb 6.694 3.864 22.318", "Nb 9.371 5.409 24.990"]}, "with the buried layer": {"top_atoms_ang": ["Rh 0.001 -0.001 12.912", "Rh 1.341 0.772 15.174", "Nb 2.681 1.545 17.466", "Rh 5.360 3.092 19.657"]}}, "notes_on_the_results": {"doubts": ["The program questioned the state or energy of the free atom in PBEsol (fractionally_occupied_shell) and the free atom in rev-vdW-DF2 (fractionally_occupied_shell).", "The clean slab is magnetic in r²SCAN+rVV10, which may be an artefact, and the energies there include whatever of that magnetism the metal quenches."]}, "run_times": ["r²SCAN+rVV10 relaxation of a bulk metal in the DFT code, 2 runs (1 atoms): 9 to 10 s each on 8 vCPUs (AMD EPYC).", "r²SCAN+rVV10 relaxation of a clean slab (8 atoms): 145 s on 16 vCPUs (AMD EPYC).", "r²SCAN+rVV10 relaxation of whole layers, with the search for lower states, in the DFT code, 8 runs (9 to 11 atoms): 395 to 737 s each on 8 vCPUs (AMD EPYC).", "r²SCAN+rVV10 relaxation of whole layers from a shifted start, with no symmetry, in the DFT code, 4 runs (9 to 11 atoms): 164 to 250 s each on 8 vCPUs (AMD EPYC).", "PBEsol relaxation of a bulk metal in the DFT code, 2 runs (1 atoms): 8 s each on 8 vCPUs (AMD EPYC).", "PBEsol relaxation of a clean slab (8 atoms): 5 s on 16 vCPUs (AMD EPYC).", "PBEsol relaxation of whole layers, with the search for lower states, in the DFT code, 4 runs (9 to 11 atoms): 141 to 355 s each on 8 vCPUs (AMD EPYC).", "PBEsol relaxation of whole layers from a shifted start, with no symmetry, in the DFT code, 4 runs (9 to 11 atoms): 41 to 88 s each on 8 vCPUs (AMD EPYC).", "rev-vdW-DF2 relaxation of a bulk metal in the DFT code, 2 runs (1 atoms): 8 to 9 s each on 8 vCPUs (AMD EPYC).", "rev-vdW-DF2 relaxation of a clean slab (8 atoms): 6 s on 16 vCPUs (AMD EPYC).", "rev-vdW-DF2 relaxation of whole layers, with the search for lower states, in the DFT code, 4 runs (9 to 11 atoms): 149 to 252 s each on 8 vCPUs (AMD EPYC).", "rev-vdW-DF2 relaxation of whole layers from a shifted start, with no symmetry, in the DFT code, 4 runs (9 to 11 atoms): 54 to 86 s each on 8 vCPUs (AMD EPYC).", "RPBE relaxation of a bulk metal in the DFT code, 2 runs (1 atoms): 8 s each on 8 vCPUs (AMD EPYC).", "RPBE relaxation of a clean slab (8 atoms): 5 s on 16 vCPUs (AMD EPYC).", "RPBE relaxation of whole layers, with the search for lower states, in the DFT code, 4 runs (9 to 11 atoms): 171 to 270 s each on 8 vCPUs (AMD EPYC).", "RPBE relaxation of whole layers from a shifted start, with no symmetry, in the DFT code, 4 runs (9 to 11 atoms): 49 to 73 s each on 8 vCPUs (AMD EPYC).", "r²SCAN+rVV10 single point of a clean slab, with the search for lower states, in the DFT code (8 atoms): 157 s on 16 vCPUs (AMD EPYC).", "r²SCAN+rVV10 states of a free atom in the DFT code (1 atoms): 89 s on 8 vCPUs (AMD EPYC).", "PBEsol single point of a clean slab, with the search for lower states, in the DFT code (8 atoms): 37 s on 16 vCPUs (AMD EPYC).", "PBEsol states of a free atom in the DFT code (1 atoms): 28 s on 8 vCPUs (AMD EPYC).", "rev-vdW-DF2 single point of a clean slab, with the search for lower states, in the DFT code (8 atoms): 48 s on 16 vCPUs (AMD EPYC).", "rev-vdW-DF2 states of a free atom in the DFT code (1 atoms): 267 s on 8 vCPUs (AMD EPYC).", "RPBE single point of a clean slab, with the search for lower states, in the DFT code (8 atoms): 50 s on 16 vCPUs (AMD EPYC).", "RPBE states of a free atom in the DFT code (1 atoms): 17 s on 8 vCPUs (AMD EPYC)."]}